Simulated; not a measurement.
{"material": "F-43m GaSb(111)A on P-3m1 Ag₂BaS₂(0001)", "family": "junctions of semiconductors and insulators", "design": {"substrate": "Ag2BaS2", "film": "GaSb", "fit": 1}, "method": "One abrupt interface between two stoichiometric slabs in vacuum, at 0 K, with the film strained to the substrate. Indices are on the axes of each space group's standard setting. Each crystal was relaxed beforehand in r²SCAN+rVV10 in VASP. The learned potential PET-MAD ranked its faces and endings, and with D3 chose the arrangement, and but for magnetic metals and some other magnets set the film's thinning and inner displacements and each slab's far face, which DFT holds as they are. r²SCAN+rVV10 in our DFT code (PAW, 480 eV, dipole correction) relaxed up to 6 Å on each side of the interface, and the same atoms of each slab alone, for up to three pairs of endings. The values are those of the pair with the highest work of separation less the cost of its two cuts, which is the potential's less what the bare slabs gain in DFT. Band edges are those of the unstrained bulk crystals in HSE06, plus any spin–orbit shift from r²SCAN in VASP, lined up by the atoms' potentials in each slab's middle, and followed to the interface along any field there.", "check_against_measurements": {"summary": "The valence offsets were compared with published measurements on 103 pairs, whatever face was measured, and the conduction offsets on 40, many of them derived from measured gaps. They were 0.91 and 0.93 eV off (root mean square). Half of the valence offsets were within 0.38 eV, but 19 missed by over 1 eV, and the worst by 3.9 eV. Sorted afterwards, those with a face that is said to be made neutral by a partly filled plane, or with a warning of a field, did no better than predicting no change, and those with a gap of over 6 eV were about 1.2 eV off. The work and the dipole are unchecked. About a fifth of the library was added after this comparison: most of its magnets, ordered alloys and semimetals, every crystal of over 24 atoms, and those with Pr, Nd or a noble gas.", "properties": {"valence offset": {"bar": "missed, with a mean error in a change of 0.92 eV, against a bar of 0.35 and 1.76 for predicting no change", "least_change_taken_as_resolved": "0.95 eV"}, "conduction offset": {"bar": "missed, with a mean error in a change of 0.70 eV, against a bar of 0.35 and 1.42 for predicting no change", "least_change_taken_as_resolved": "0.95 eV"}}}, "known_limit": "Our DFT code often warns that a k-mesh, which is shifted off Γ, lacks the crystal's symmetry. For 107 bulk crystals with that warning, the HSE06 gaps were within 0.1 eV of VASP's. Its effect on the slabs is untested.", "warnings": ["Nothing tests how far the two crystals would react in time, or whether this interface could be grown. Other faces, endings or oxygen contents can give very different values."], "caution": "Some of these results are doubtful; see the notes after them.", "substrate": {"formula": "Ag2BaS2", "space_group": "P-3m1", "lattice_lengths_A": [4.353, 4.353, 7.203], "face": "(0001)", "cells_in_the_ending": 1, "outer_planes_before_relaxing": "Ag, S at 0.9 Å, Ba at 2.7 Å", "on_the_relaxed_bare_face": "each element's outermost atom lies at a depth of 0.0 Å for Ag, 0.5 Å for S and 2.4 Å for Ba", "hse06_gap_eV": 1.99, "r2scan_rvv10_gap_without_spin_orbit_coupling_eV": 1.36, "spin_orbit_coupling_included": true, "bare_ionisation_energy_eV": 5.6, "bare_electron_affinity_eV": 3.61}, "film": {"formula": "GaSb", "space_group": "F-43m", "lattice_lengths_A": [6.11, 6.11, 6.11], "face": "(111)A", "cells_in_the_ending": 4, "outer_planes_before_relaxing": "Ga₃, Sb₄ at 0.9 Å", "on_the_relaxed_bare_face": "each element's outermost atom lies at a depth of 0.0 Å for Ga and 0.0 Å for Sb", "note": "The lattice lengths are the unstrained crystal's, and the bare levels the strained film's.", "hse06_gap_eV": 0.61, "r2scan_rvv10_gap_without_spin_orbit_coupling_eV": 0.49, "spin_orbit_coupling_included": true, "bare_ionisation_energy_eV": 4.19, "bare_electron_affinity_eV": 3.58}, "fit": "4 cells of GaSb(111)A on 4 of Ag₂BaS₂(0001), with [1-10] along [11-20], in 65.6 Å² and 136 atoms; the film is strained by +0.8% and +0.8% in the plane and −0.3% along its normal", "values": {"valence_offset_eV": 1.63, "conduction_offset_eV": 0.26, "work_of_separation_J_per_m2": 0.86, "shortest_distance_across_A": 2.38, "interface_dipole_eV": 0.23, "alignment": "staggered (type II), with the lower conduction edge in Ag₂BaS₂ and the higher valence edge in GaSb"}, "standard_errors": {}, "definitions": {"valence_offset_eV": "The film's valence edge less the substrate's.", "conduction_offset_eV": "The film's conduction edge less the substrate's.", "work_of_separation_J_per_m2": "The energy to part the interface into two relaxed slabs, with the film still strained.", "shortest_distance_across_A": "The shortest distance between an atom of the substrate and one of the film.", "interface_dipole_eV": "How far joining raises the film's levels against the substrate's, from where a common vacuum level puts them."}, "search": ["the learned potential PET-MAD, with D3's dispersion, relaxed 32 placings of 2 pairs of endings, and has a work of separation of 0.84 J/m² for this one", "Ag₂BaS₂ ends, before relaxing and in one cell of its face, in Ag, S at 0.9 Å, Ba at 2.7 Å", "GaSb(111)A is made neutral by a partly filled outer plane, and ends, before relaxing and in 4 cells of its face, in Ga₃, Sb₄ at 0.9 Å"], "other_endings": ["in the same DFT with GaSb ending in Sb, Ga₄ at 2.6 Å, which ranks 0.30 J/m² behind: valence offset +1.02 eV, conduction offset −0.35 eV, dipole +0.07 eV and work of separation 0.69 J/m², with a bare ionisation energy of 4.65 eV for GaSb and Ga–Ag nearest across (its joined cell's furthest atom, of Sb, moved 2.40 Å; less sure, for a field in a slab, next to no gap in the joined cell, a rearranged joined cell, a rearranged bare slab and the start of a reaction or of mixing)"], "bonding": "shortest distance across 2.38 Å (Ga–S, the film's atom first); contacts within 1.17 times their covalent radii and 0.7 Å of both atoms' shortest: Ga–S 4.6 per nm² at 2.38–2.44 Å, Sb–Ag 9.1 per nm² at 2.75–2.95 Å, Ga–Ag 3.0 per nm² at 2.99–3.02 Å", "structure": {"cell_A": [[8.705, 0.0, 0.0], [-4.353, 7.539, 0.0], [0.0, 0.0, 64.8]], "symbols": "Ag S Ba S Ag Ag S Ba S Ag Ag S Ba S Ag Ag S Ba S Ag Ag S Ba S Ag Ag S Ba S Ag Ag S Ba S Ag Ag S Ba S Ag Ag S Ba S Ag Ag S Ba S Ag Ag S Ba S Ag Ag S Ba S Ag Ag S Ba S Ag Ag S Ba S Ag Ag S Ba S Ag Ag S Ba S Ag Ga Sb Sb Sb Sb Ga Ga Ga Ga Sb Sb Sb Sb Ga Ga Ga Ga Sb Sb Sb Sb Ga Ga Ga Ga Sb Sb Sb Sb Ga Ga Ga Ga Sb Sb Sb Sb Ga Ga Ga Ga Sb Sb Sb Sb Ga Ga Ga Ga Sb Sb Sb Sb Ga Ga Ga", "substrate_atoms": 80, "positions_from_the_learned_potential_A": [[2.18, 1.26, 6.59], [0.0, 2.51, 7.07], [0.0, 0.0, 9.0], [2.18, 1.26, 10.84], [0.0, 2.51, 11.72], [2.18, 1.26, 13.5], [0.0, 2.51, 14.37], [0.0, 0.0, 16.21], [2.18, 1.26, 18.06], [0.0, 2.51, 18.93], [2.18, 1.26, 20.71], [0.0, 2.51, 21.57], [0.0, 0.0, 23.42], [2.18, 1.26, 25.26], [0.0, 2.51, 26.13], [2.18, 1.26, 27.91], [-0.01, 2.48, 28.82], [-4.34, 7.54, 30.76], [2.17, 1.32, 32.63], [0.31, 3.21, 33.88], [0.0, 5.02, 6.59], [-2.17, 6.28, 7.07], [-2.17, 3.77, 9.0], [0.0, 5.02, 10.84], [-2.18, 6.28, 11.72], [0.0, 5.03, 13.5], [-2.18, 6.28, 14.37], [6.53, 3.77, 16.21], [0.0, 5.03, 18.06], [-2.18, 6.28, 18.93], [0.0, 5.03, 20.71], [-2.18, 6.28, 21.57], [6.53, 3.77, 23.42], [0.0, 5.03, 25.26], [-2.18, 6.28, 26.13], [0.0, 5.03, 27.91], [-2.21, 6.29, 28.82], [6.49, 3.75, 30.6], [-0.0, 5.03, 32.07], [-1.25, 5.75, 34.11], [6.53, 1.26, 6.59], [4.35, 2.51, 7.07], [4.35, 0.0, 9.0], [6.53, 1.26, 10.84], [4.35, 2.51, 11.72], [6.53, 1.26, 13.5], [4.35, 2.51, 14.37], [4.35, 0.0, 16.21], [6.53, 1.26, 18.06], [4.35, 2.51, 18.93], [6.53, 1.26, 20.71], [4.35, 2.51, 21.57], [4.35, 0.0, 23.42], [6.53, 1.26, 25.26], [4.35, 2.51, 26.13], [6.53, 1.26, 27.91], [4.35, 2.51, 28.75], [4.34, 0.03, 30.58], [6.52, 1.23, 32.58], [4.39, 2.51, 33.12], [4.35, 5.02, 6.59], [2.18, 6.28, 7.07], [2.18, 3.77, 9.0], [4.36, 5.02, 10.84], [2.18, 6.28, 11.72], [4.35, 5.03, 13.5], [2.18, 6.28, 14.37], [2.18, 3.77, 16.21], [4.35, 5.03, 18.06], [2.18, 6.28, 18.93], [4.35, 5.03, 20.71], [2.18, 6.28, 21.57], [2.18, 3.77, 23.42], [4.35, 5.03, 25.26], [2.18, 6.28, 26.13], [4.35, 5.03, 27.91], [2.2, 6.31, 28.82], [2.2, 3.76, 30.56], [4.3, 5.02, 32.63], [1.8, 5.78, 33.78], [4.6, 2.39, 58.21], [0.24, 7.53, 56.84], [-4.11, 7.42, 57.12], [-2.04, 3.6, 56.85], [2.51, 3.59, 56.85], [0.24, 4.91, 56.3], [4.59, 5.05, 55.94], [6.9, 1.07, 55.94], [2.29, 1.07, 55.94], [0.23, 4.91, 53.48], [4.58, 4.92, 53.3], [6.77, 1.14, 53.3], [2.4, 1.14, 53.3], [0.23, 2.4, 52.48], [4.58, 2.4, 52.48], [2.41, 6.17, 52.48], [-1.95, 6.17, 52.48], [0.23, 2.4, 49.84], [4.58, 2.4, 49.84], [2.41, 6.17, 49.84], [-1.95, 6.17, 49.84], [-4.12, 7.43, 48.97], [0.23, 7.43, 48.97], [2.41, 3.66, 48.97], [-1.95, 3.66, 48.97], [-4.12, 7.43, 46.32], [0.23, 7.43, 46.32], [2.41, 3.66, 46.32], [-1.95, 3.66, 46.32], [4.58, 4.91, 45.45], [0.23, 4.91, 45.45], [2.41, 1.14, 45.45], [6.76, 1.14, 45.45], [4.58, 4.91, 42.8], [0.23, 4.91, 42.8], [2.41, 1.14, 42.8], [6.76, 1.14, 42.8], [4.58, 2.4, 41.93], [0.23, 2.4, 41.93], [-1.95, 6.17, 41.93], [2.41, 6.17, 41.93], [4.58, 2.4, 39.27], [0.22, 2.4, 39.29], [-1.96, 6.18, 39.28], [2.41, 6.18, 39.29], [0.22, 7.42, 38.43], [-4.14, 7.44, 38.4], [-1.94, 3.67, 38.43], [2.39, 3.67, 38.45], [0.27, 7.32, 35.77], [-4.1, 7.43, 35.76], [-1.85, 3.64, 35.78], [2.31, 3.75, 35.81], [4.6, 4.86, 35.02], [6.73, 1.14, 34.94], [2.47, 1.2, 35.03]], "relaxed_positions_A": [[2.18, 1.26, 6.59], [0.0, 2.51, 7.07], [0.0, 0.0, 9.0], [2.18, 1.26, 10.84], [0.0, 2.51, 11.72], [2.18, 1.26, 13.5], [0.0, 2.51, 14.37], [0.0, 0.0, 16.21], [2.18, 1.26, 18.06], [0.0, 2.51, 18.93], [2.18, 1.26, 20.71], [0.0, 2.51, 21.57], [0.0, 0.0, 23.42], [2.18, 1.26, 25.26], [0.0, 2.51, 26.13], [2.18, 1.26, 27.91], [0.0, 2.48, 28.8], [-4.33, 7.53, 30.75], [2.17, 1.32, 32.62], [0.28, 3.16, 33.8], [0.0, 5.02, 6.59], [-2.17, 6.28, 7.07], [-2.17, 3.77, 9.0], [0.0, 5.02, 10.84], [-2.18, 6.28, 11.72], [0.0, 5.03, 13.5], [-2.18, 6.28, 14.37], [6.53, 3.77, 16.21], [0.0, 5.03, 18.06], [-2.18, 6.28, 18.93], [0.0, 5.03, 20.71], [-2.18, 6.28, 21.57], [6.53, 3.77, 23.42], [0.0, 5.03, 25.26], [-2.18, 6.28, 26.13], [0.0, 5.03, 27.91], [-2.19, 6.29, 28.8], [6.49, 3.75, 30.6], [0.02, 5.02, 32.02], [-1.26, 5.75, 34.05], [6.53, 1.26, 6.59], [4.35, 2.51, 7.07], [4.35, 0.0, 9.0], [6.53, 1.26, 10.84], [4.35, 2.51, 11.72], [6.53, 1.26, 13.5], [4.35, 2.51, 14.37], [4.35, 0.0, 16.21], [6.53, 1.26, 18.06], [4.35, 2.51, 18.93], [6.53, 1.26, 20.71], [4.35, 2.51, 21.57], [4.35, 0.0, 23.42], [6.53, 1.26, 25.26], [4.35, 2.51, 26.13], [6.53, 1.26, 27.91], [4.36, 2.51, 28.72], [4.35, 0.04, 30.59], [6.53, 1.24, 32.58], [4.4, 2.49, 33.15], [4.35, 5.02, 6.59], [2.18, 6.28, 7.07], [2.18, 3.77, 9.0], [4.36, 5.02, 10.84], [2.18, 6.28, 11.72], [4.35, 5.03, 13.5], [2.18, 6.28, 14.37], [2.18, 3.77, 16.21], [4.35, 5.03, 18.06], [2.18, 6.28, 18.93], [4.35, 5.03, 20.71], [2.18, 6.28, 21.57], [2.18, 3.77, 23.42], [4.35, 5.03, 25.26], [2.18, 6.28, 26.13], [4.35, 5.03, 27.91], [2.2, 6.3, 28.8], [2.22, 3.75, 30.56], [4.31, 5.01, 32.62], [1.79, 5.79, 33.74], [4.6, 2.39, 58.18], [0.25, 7.53, 56.81], [-4.11, 7.42, 57.1], [-2.03, 3.6, 56.82], [2.52, 3.59, 56.83], [0.24, 4.91, 56.27], [4.59, 5.05, 55.92], [6.9, 1.07, 55.92], [2.29, 1.06, 55.92], [0.23, 4.91, 53.46], [4.59, 4.92, 53.28], [6.77, 1.14, 53.28], [2.4, 1.14, 53.28], [0.23, 2.4, 52.46], [4.59, 2.4, 52.46], [2.41, 6.17, 52.46], [-1.94, 6.17, 52.46], [0.23, 2.4, 49.81], [4.59, 2.4, 49.81], [2.41, 6.17, 49.81], [-1.94, 6.17, 49.81], [-4.12, 7.42, 48.94], [0.23, 7.42, 48.94], [2.41, 3.66, 48.94], [-1.94, 3.66, 48.94], [-4.12, 7.42, 46.3], [0.23, 7.42, 46.3], [2.41, 3.66, 46.3], [-1.94, 3.66, 46.3], [4.59, 4.91, 45.43], [0.23, 4.91, 45.43], [2.41, 1.14, 45.43], [6.76, 1.14, 45.43], [4.59, 4.91, 42.78], [0.23, 4.91, 42.78], [2.41, 1.14, 42.78], [6.76, 1.14, 42.78], [4.59, 2.4, 41.91], [0.23, 2.4, 41.91], [-1.94, 6.17, 41.91], [2.41, 6.17, 41.91], [4.57, 2.41, 39.24], [0.22, 2.4, 39.27], [-1.96, 6.18, 39.26], [2.4, 6.18, 39.27], [0.22, 7.43, 38.39], [-4.14, 7.44, 38.39], [-1.95, 3.66, 38.39], [2.38, 3.68, 38.4], [0.24, 7.31, 35.74], [-4.11, 7.43, 35.74], [-1.84, 3.64, 35.74], [2.26, 3.79, 35.75], [4.59, 4.84, 35.04], [6.69, 1.14, 34.96], [2.46, 1.23, 35.05]], "largest_force_eV_per_A": 0.026}, "notes_on_the_results": {"warnings": ["The slab of GaSb carries a field, by which its levels are put 0.17 eV lower at the interface than in its middle. The values are less sure for that.", "GaSb's bare levels, and so the dipole, are those of its partly filled plane, and may be far from a real surface's. So may the line-up, where the crystals hardly bond.", "The joined cell has rearranged, moving an atom of Ag in Ag₂BaS₂ by 1.3 Å, and another search could end elsewhere.", "The crystals have begun to react or mix, and the values include that. These atoms have lost at least half of their shortest bonds to their own crystal, and are bonded to the other: 1 Ag of Ag₂BaS₂ (from S to Sb)."]}, "run_times": ["structure search with the learned potential PET-MAD and D3 (136 atoms): 211 s on 16 vCPUs (AMD EPYC).", "r²SCAN+rVV10 potentials and edges of a bulk crystal in our DFT code, 2 runs (2 to 5 atoms): 4 to 6 s each on 16 vCPUs (AMD EPYC).", "HSE06 band edges of a bulk crystal in our DFT code, 2 runs (2 to 5 atoms): 7 to 8 s each on 16 vCPUs (AMD EPYC).", "r²SCAN+rVV10 relaxation of a slab in our DFT code, 5 runs (56 to 136 atoms): 24 to 878 s each on 16 vCPUs (AMD EPYC, Intel Xeon).", "r²SCAN+rVV10 single point of a slab in our DFT code, 5 runs (56 to 136 atoms): 48 to 651 s each on 16 vCPUs (AMD EPYC, Intel Xeon)."]}